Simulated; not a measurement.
{"property": "nucleation of a metal on a surface: a small cluster, flat against heaped", "metal": "Ag", "atoms": 4, "substrate": "Ru(0001), with a quarter layer of O in hcp hollows (2×2)", "series": ["Ag clusters on Ru(0001), with a quarter layer of O in hcp hollows (2×2), by the number of atoms", "Clusters of 4 atoms on Ru(0001), with a quarter layer of O in hcp hollows (2×2), by the metal", "Clusters of 4 Ag atoms, by the substrate"], "slab": "The slab was cut from the bulk crystal, with 4 atomic layers. The lowest 2 are held at the bulk's places. Its cell has 68 atoms.", "method": "Plane-wave PAW DFT, with a dipole correction, a 3×3 k-mesh and 0.15 eV of Gaussian smearing, from which the energies are extrapolated to none. r²SCAN+rVV10 (cutoff 570 eV) chose the structures. RPBE (510 eV) and PBEsol (510 eV) relaxed those again wherever they give a value, with no wider search. All are on r²SCAN+rVV10's lattice. In the DFT code each final energy had a search for lower electronic states with collinear spins, which doesn't try every magnetic order. There is no spin–orbit, zero-point or thermal term, and no vibrations were calculated. The free atom is in each method's lowest state, which needn't be the real atom's.", "search": "The learned potentials PET-MAD-S v1.6.0 and PET-OMat-S v1.0.0 (with D3) and a third one relaxed 450 random, grown and altered starts, and any that split or came within 4.3 Å of its periodic image was dropped. r²SCAN+rVV10 at 450 eV on a 2×2 k-mesh shifted off Γ began to relax 17 of their low structures, and went on with 3, of which 2 had the full settings. A potential also chose some of the relaxations' steps, but every structure here ends on DFT's own forces (at most 0.06 eV/Å, or 0.08 in the other relaxed methods).", "definitions": "A cluster is heaped if an atom sits on top of others, or stands over 1.2 Å above one and clearly further from the slab, so an upright one counts. Any other is called flat, and can be tilted, puckered or even three-dimensional. Either may be a saddle. One under which a bond of the slab has parted counts apart, as reacted. Reactions, alloying and defects weren't searched for. But for their difference, the energies are of the lower of flat and heaped, and a positive binding is a gain.", "known_errors": "This method missed our own marks against measurements. In r²SCAN+rVV10, dimers' binding on metals had a median error of 47% (0.09 eV; always guessing the measured median gives 34%), too strong in 6 of 14, with the right sign in 10 of 11 changes over 0.1 eV. Lone atoms' binding, nearly all on metals, had a median error of 26% (0.53 eV; always guessing the measured median gives 15%), too strong in 21 of 26, with the right sign in 48 of 62 changes over 0.1 eV. Whether the flat cluster of six is the lower gave the observed wetting in 50 of 59 pairs, and wrongly said 'wets' in 9 and 'does not wet' in 0, while guessing that metals alone are wetted gets 50. No nitride, silica or passivated face was among these. A search of twice the effort from another seed, on 25 random pairs of this sort, ended over 0.1 eV lower for 8 of 129 structures and as much higher for 1 (by at most 1.2 eV, or 11% of that one's binding against free atoms). It found 6 forms that the first hadn't, and missed 3. With a denser mesh (and a metal one layer thicker) or a wider sheet, the binding per atom of 12 clusters of four against free atoms moved by at most 0.09 eV (2%). Heaped less flat moved by at most 0.11 eV (10% of its mean size), but for one case whose new search missed the lowest heap, by 2.0 eV.", "doubts": ["Some of these results are doubtful; see the notes after them."], "energies_eV": {"heaped less flat, for the whole cluster (positive if flat is lower)": {"r²SCAN+rVV10": 0.28, "RPBE": -0.12, "PBEsol": 0.21}, "binding per atom, against lone adatoms": {"r²SCAN+rVV10": 0.17, "RPBE": 0.06, "PBEsol": 0.16}, "binding of the last atom, against a lone adatom": {"r²SCAN+rVV10": 0.09, "RPBE": 0.04, "PBEsol": 0.07}, "energy per atom over the bulk metal": {"r²SCAN+rVV10": 0.42, "RPBE": 0.27, "PBEsol": 0.41}, "binding per atom, against free atoms": {"r²SCAN+rVV10": 2.75, "RPBE": 1.74, "PBEsol": 2.67}, "binding against two clusters, of 2 and 2 atoms": {"r²SCAN+rVV10": 0.34, "RPBE": 0.24, "PBEsol": 0.32}}, "agreement_on_the_sign": {"heaped less flat, for the whole cluster (positive if flat is lower)": "the methods disagree", "binding per atom, against lone adatoms": "all 3 methods agree"}, "structures_in_r²SCAN+rVV10": {"surface_cell_ang": [[10.79, 0.0], [-5.39, 9.34]], "flat": {"shape": "planar", "raised_atoms": 0, "distances_between_neighbours_ang": [2.77, 2.77, 2.77, 2.8], "each_atom's_nearest_in_the_slab_ang": ["Ru 2.78, Ru 2.78, Ru 2.85, O 2.97, O 3.01", "Ru 2.77, Ru 2.77, Ru 2.87, O 3.00, O 3.01", "Ru 2.75, Ru 2.77, Ru 2.79, O 2.94, O 3.05", "Ru 2.80, Ru 2.80, Ru 2.90, O 2.99, O 3.09"], "heights_over_the_clean_slab's_highest_atom_but_H_ang": [1.19, 1.2, 1.15, 1.24], "largest_move_of_a_slab_atom_but_H_ang": 0.12, "bader_charge_e": 0.36, "atoms'_Hirshfeld_moments_muB": [0.0, 0.0, 0.0, 0.0], "moment_of_the_cell_muB": 0.0, "work_function_eV": 4.08, "binding_within_the_cluster_lifted_off_and_frozen_eV": 4.48, "binding_of_that_frozen_cluster_to_the_slab_eV": 6.53, "distance_to_its_periodic_image_ang": 5.2, "atoms_from_its_middle_ang": ["Ag -2.06 0.00 0.00", "Ag -0.70 -2.41 0.01", "Ag 2.05 2.43 -0.05", "Ag 0.71 -0.02 0.04"], "nearest_slab_atoms_ang": ["Ru 3.31 1.50 -2.31", "Ru -1.99 -3.19 -2.32", "Ru 0.71 1.52 -2.30", "Ru 0.60 -3.18 -2.32", "Ru -2.13 1.51 -2.33", "Ru -3.41 -0.73 -2.32", "Ru 2.01 3.88 -2.42", "Ru 2.03 -0.72 -2.33", "Ru -0.69 -0.80 -2.37", "O 4.77 2.32 -1.17", "O -0.77 2.40 -1.19", "O 2.07 -2.39 -1.18", "O -3.45 -2.39 -1.18"]}, "heaped": {"shape": "three-dimensional", "raised_atoms": 1, "distances_between_neighbours_ang": [2.72, 2.72, 2.72, 2.83, 2.83, 2.83], "each_atom's_nearest_in_the_slab_ang": ["Ru 2.76, Ru 2.76, Ru 2.91, O 3.00, O 3.00", "Ru 4.58", "Ru 2.76, Ru 2.76, Ru 2.90, O 3.00, O 3.00", "Ru 2.76, Ru 2.76, Ru 2.91, O 3.00, O 3.00"], "heights_over_the_clean_slab's_highest_atom_but_H_ang": [1.2, 3.38, 1.2, 1.2], "largest_move_of_a_slab_atom_but_H_ang": 0.08, "bader_charge_e": 0.38, "atoms'_Hirshfeld_moments_muB": [0.0, 0.0, 0.0, 0.0], "moment_of_the_cell_muB": 0.0, "work_function_eV": 4.05, "binding_within_the_cluster_lifted_off_and_frozen_eV": 4.16, "binding_of_that_frozen_cluster_to_the_slab_eV": 6.57, "distance_to_its_periodic_image_ang": 8.0, "atoms_from_its_middle_ang": ["Ag -1.42 0.82 -0.54", "Ag 0.00 0.00 1.63", "Ag 0.00 -1.64 -0.54", "Ag 1.42 0.82 -0.54"], "nearest_slab_atoms_ang": ["Ru -1.42 2.30 -2.86", "Ru -2.71 0.07 -2.86", "Ru 1.42 2.31 -2.86", "Ru 2.71 0.08 -2.86", "Ru -1.29 -2.38 -2.86", "Ru 1.29 -2.38 -2.86", "Ru 0.00 0.00 -2.95", "O 2.76 -1.59 -1.72", "O 0.00 3.19 -1.72", "O -2.76 -1.59 -1.72"]}}, "lone_adatom": {"binding_against_the_free_atom_eV": {"r²SCAN+rVV10": 2.58, "RPBE": 1.68, "PBEsol": 2.51}, "in_r²SCAN+rVV10": {"each_atom's_nearest_in_the_slab_ang": ["Ru 2.72, Ru 2.72, Ru 2.73"], "heights_over_the_clean_slab's_highest_atom_but_H_ang": [1.15], "largest_move_of_a_slab_atom_but_H_ang": 0.04, "bader_charge_e": 0.16, "atoms'_Hirshfeld_moments_muB": [0.0], "moment_of_the_cell_muB": 0.0, "work_function_eV": 4.58}}, "free_atom's_unpaired_electrons": {"r²SCAN+rVV10": 1.0, "RPBE": 1.0, "PBEsol": 1.0}, "bulk_metal_cohesive_energy_eV": {"r²SCAN+rVV10": 3.17, "RPBE": 2.02, "PBEsol": 3.09}, "clean_slab_in_r²SCAN+rVV10": {"work_function_eV": 5.3}, "other_runs": "Those of the lone adatom, the clean slab and the other references are in this pair's record of two atoms, and each smaller cluster's in its own.", "notes_on_the_results": {"doubts": ["The clean slab is magnetic in r²SCAN+rVV10, which may be an artefact, and the energies there include whatever of that magnetism the metal quenches."]}, "run_times": ["relaxations with a learned potential, and not DFT, 5 runs (72 atoms): 1 to 12 s each on one shared H100.", "search for a cluster's structures on the learned potential PET-MAD-S v1.6.0 (72 atoms): 389 s on 8 vCPUs (AMD EPYC).", "search for a cluster's structures on the learned potential PET-OMat-S v1.0.0 (72 atoms): 183 s on 8 vCPUs (AMD EPYC).", "r²SCAN+rVV10 points of a first look at a cluster, in the DFT code, 9 runs (72 atoms): 83 to 297 s each on 8 vCPUs (AMD EPYC, AMD EPYC 9755, Intel Xeon).", "r²SCAN+rVV10 points of a first look at a cluster (first steps chosen on PET-MAD-S v1.6.0, corrected to them), in the DFT code, 3 runs (72 atoms): 64 to 117 s each on 8 vCPUs (AMD EPYC).", "r²SCAN+rVV10 points of a first look at a cluster (first steps chosen on PET-OMat-S v1.0.0, corrected to them), in the DFT code, 5 runs (72 atoms): 97 to 262 s each on 8 vCPUs (AMD EPYC, AMD EPYC 9755, Intel Xeon).", "r²SCAN+rVV10 points that relax a cluster (first steps chosen on PET-MAD-S v1.6.0, corrected to them), in the DFT code (72 atoms): 129 s on 8 vCPUs (AMD EPYC).", "r²SCAN+rVV10 points that relax a cluster, with the search for lower states (first steps chosen on PET-OMat-S v1.0.0, corrected to them), in the DFT code, 2 runs (72 atoms): 1,838 to 4,560 s each on 16 vCPUs (AMD EPYC, Intel Xeon).", "RPBE points that relax a cluster, with the search for lower states (first steps chosen on PET-OMat-S v1.0.0, corrected to them), in the DFT code, 2 runs (72 atoms): 879 to 1,161 s each on 16 vCPUs (Intel Xeon).", "PBEsol points that relax a cluster, with the search for lower states (first steps chosen on PET-OMat-S v1.0.0, corrected to them), in the DFT code, 2 runs (72 atoms): 492 to 1,121 s each on 16 vCPUs (AMD EPYC, Intel Xeon).", "r²SCAN+rVV10 single points of a cluster lifted off its slab, with the search for lower states, in the DFT code, 2 runs (4 atoms): 127 to 260 s each on 8 vCPUs (AMD EPYC 9755)."]}